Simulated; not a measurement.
{"formula": "MnPd3Cu2", "space_group": "P-3m1", "property": "magnetocrystalline anisotropy and orbital moments", "method": {"name": "r²SCAN with spin–orbit coupling, in the projected form, by second variation, summed by tetrahedra", "program": "dft", "known_error": "On 20 ferromagnetic metals in our tests, given their measured structures and orders, it had the measured easy direction for 16 and the anisotropy constant within a factor of two for 10, but another order can reverse its sign. r²SCAN has no unique form for spins that can tilt. On 60 random magnets with small cells, in the DFT code but with smearing, older PAW data and coarser k-meshes, the spin–orbit part in its multicollinear form, which we trust less, differed from the projected form's by a median of 21%, and had the other sign for 6. In the projected form, second variation came within 10% of self-consistent runs for 56 of the 58 of those that had both."}, "notes": ["The anisotropy field is 2K/M, the magnetic hardness is √(K/μ₀M²), and the bound on the energy product is for a coercivity as large as that field.", "The anisotropy is for 0 K, and includes the dipolar energy. We haven't tested the orbital moments against measurements.", "An element's sites are numbered as they come in the structure.", "The remaining notes are on the crystal's structure and ground state.", "r²SCAN can give a metal moments that are too large, or that the real one lacks, and can choose the wrong order."], "caution": "The crystal's structure or ground state is in some doubt; see the notes after the results.", "values": {"anisotropy_constant_MJ_per_m3": 0.15, "anisotropy_energy_meV_per_magnetic_atom": 0.078, "easy_axis": "c", "direction_is_clear_of_the_k_point_error": true, "anisotropy_field_T": 0.56, "magnetic_hardness_parameter": 0.65, "bound_on_the_energy_product_kJ_per_m3": 90, "spin_magnetisation_T": 0.67, "orbital_moments_μB": {"spins along c": {"Mn": 0.013, "Pd1": 0.018, "Pd2": 0.009, "Cu": 0.003}, "spins along a": {"Mn": 0.015, "Pd1": 0.011, "Pd2": 0.01, "Cu": 0.002}}}, "structure": {"cell": {"a": 4.27, "c": 5.226}, "sites": [["Mn", "1a", 0, 0, 0], ["Pd", "1b", 0, 0, 0.5], ["Pd", "2d", "1/3", "2/3", 0.1746], ["Cu", "2d", "1/3", "2/3", 0.669]], "relaxed_in": "r²SCAN", "starting_structure": "a guess, made by putting other elements into another crystal's structure, and relaxing or resizing it with learned potentials"}, "ground_state": {"method": "r²SCAN", "program": "dft", "energy_above_hull_meV_per_atom": 1, "magnetic_order": "ferromagnetic", "kind_of_order_is_decided_in_this_method": false}, "notes_on_the_results": {"notes": ["Spin–orbit coupling is added to the collinear state by second variation. In r²SCAN the spin moments within atomic spheres are Mn 4.13, Pd1 0.15, Pd2 0.15 μB.", "The easy axis is c. Spins at right angles to it, along a, cost 0.078 meV per magnetic atom more, so K = 0.151 MJ/m³, to within about 0.024 from the k-points and how they are summed.", "In meV per magnetic atom, the energy along a less that along c is made of +0.111 from spin–orbit coupling in second variation with smearing, −0.008 from removing the smearing and −0.025 from the dipolar fields between the atoms (without a sample's shape). Half the change in each element's spin–orbit energy is Mn −0.042, Pd +0.146, Cu +0.007. That splits what two elements cause together equally between them, and would add up to the first part if second order were exact.", "Orbital moments are means over a site's atoms, projected on orthogonalised (Löwdin) atomic orbitals, in second variation, and positive where parallel to the atom's spin.", "The dipolar part is summed over the spin density of the run without spin–orbit coupling. It leaves out each atom's field on itself, taking an atom to be all the points that lie nearest to it. With touching spheres as the atoms, it would be −0.024 meV per magnetic atom, in place of −0.025.", "In its projected form, r²SCAN sees the spin density only along the direction that is being tested, so a tilt of the spins away from that direction has no exchange field.", "The finest k-mesh has 4,200 points. The directions' energies are summed on it by tetrahedra, which have no smearing but converge more slowly with the k-mesh. The density, the spin and orbital moments and the elements' shares have a Gaussian smearing of 0.1 eV. The PAW data and the cutoff, of 528 eV, are the defaults of the DFT code.", "The remaining notes are on the crystal's structure and ground state.", "The magnetic order is undecided, since the lowest states are too close to rank with confidence."]}, "run_times": {"this_property": ["r²SCAN single point (6 atoms, 525 k-points, spin-polarised): 14 s on 4 vCPUs (Intel Xeon).", "NumPy and SciPy, dipolar sum over the spin density: 3 s on 4 vCPUs (Intel Xeon).", "r²SCAN single point with force-theorem magnetic anisotropy, continued from the converged state (6 atoms, 525 k-points, 4,200-point k-mesh for the non-self-consistent bands, spin-polarised): 1.9 min on 4 vCPUs (Intel Xeon).", "Together these used 8.8 vCPU-minutes."]}}